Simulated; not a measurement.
{"material": "P4/nmm BaHI(001) on R-3c MgCO₃(10-14)", "family": "junctions of semiconductors and insulators", "design": {"substrate": "MgCO3", "film": "BaHI", "fit": 1}, "method": "One abrupt interface between two stoichiometric slabs in vacuum, at 0 K, with the film strained to the substrate. Indices are on the axes of each space group's standard setting. Each crystal was relaxed beforehand in r²SCAN+rVV10 in VASP. The learned potential PET-MAD ranked its faces and endings, and with D3 chose the arrangement, and but for magnetic metals and some other magnets set the film's thinning and inner displacements and each slab's far face, which DFT holds as they are. r²SCAN+rVV10 in our DFT code (PAW, 480 eV, dipole correction) relaxed up to 6 Å on each side of the interface, and the same atoms of each slab alone, for up to three pairs of endings. The values are those of the pair with the highest work of separation less the cost of its two cuts, which is the potential's less what the bare slabs gain in DFT. Band edges are those of the unstrained bulk crystals in HSE06, plus any spin–orbit shift from r²SCAN in VASP, lined up by the atoms' potentials in each slab's middle, and followed to the interface along any field there.", "check_against_measurements": {"summary": "The valence offsets were compared with published measurements on 103 pairs, whatever face was measured, and the conduction offsets on 40, many of them derived from measured gaps. They were 0.91 and 0.93 eV off (root mean square). Half of the valence offsets were within 0.38 eV, but 19 missed by over 1 eV, and the worst by 3.9 eV. Sorted afterwards, those with a face that is said to be made neutral by a partly filled plane, or with a warning of a field, did no better than predicting no change, and those with a gap of over 6 eV were about 1.2 eV off. The work and the dipole are unchecked. About a fifth of the library was added after this comparison: most of its magnets, ordered alloys and semimetals, every crystal of over 24 atoms, and those with Pr, Nd or a noble gas.", "properties": {"valence offset": {"bar": "missed, with a mean error in a change of 0.92 eV, against a bar of 0.35 and 1.76 for predicting no change", "least_change_taken_as_resolved": "0.95 eV"}, "conduction offset": {"bar": "missed, with a mean error in a change of 0.70 eV, against a bar of 0.35 and 1.42 for predicting no change", "least_change_taken_as_resolved": "0.95 eV"}}}, "known_limit": "Our DFT code often warns that a k-mesh, which is shifted off Γ, lacks the crystal's symmetry. For 107 bulk crystals with that warning, the HSE06 gaps were within 0.1 eV of VASP's. Its effect on the slabs is untested.", "warnings": ["Nothing tests how far the two crystals would react in time, or whether this interface could be grown. Other faces, endings or oxygen contents can give very different values."], "substrate": {"formula": "MgCO3", "space_group": "R-3c", "lattice_lengths_A": [4.619, 4.619, 14.78], "face": "(10-14)", "cells_in_the_ending": 1, "outer_planes_before_relaxing": "O₂, Mg₂C₂O₂ at 0.8 Å, O₂ at 1.5 Å, O₂ at 2.7 Å", "on_the_relaxed_bare_face": "each element's outermost atom lies at a depth of 0.0 Å for O, 0.7 Å for C and 0.8 Å for Mg", "hse06_gap_eV": 7.15, "r2scan_rvv10_gap_without_spin_orbit_coupling_eV": 5.78, "spin_orbit_coupling_included": false, "bare_ionisation_energy_eV": 8.61, "bare_electron_affinity_eV": 1.46}, "film": {"formula": "BaHI", "space_group": "P4/nmm", "lattice_lengths_A": [4.715, 4.715, 7.7], "face": "(001)", "cells_in_the_ending": 1, "outer_planes_before_relaxing": "I, Ba at 1.3 Å, H₂ at 2.6 Å", "on_the_relaxed_bare_face": "each element's outermost atom lies at a depth of 0.0 Å for I, 1.4 Å for Ba and 2.7 Å for H", "note": "The lattice lengths are the unstrained crystal's, and the bare levels the strained film's.", "hse06_gap_eV": 3.49, "r2scan_rvv10_gap_without_spin_orbit_coupling_eV": 3.06, "spin_orbit_coupling_included": true, "bare_ionisation_energy_eV": 6.1, "bare_electron_affinity_eV": 2.61}, "fit": "3 cells of BaHI(001) on 2 of MgCO₃(10-14), with [100] along [1-210], in 67.1 Å² and 194 atoms; the film is strained by +2.7% and −2.0% in the plane and −0.1% along its normal", "values": {"valence_offset_eV": 2.39, "conduction_offset_eV": -1.27, "work_of_separation_J_per_m2": 0.28, "shortest_distance_across_A": 3.14, "interface_dipole_eV": -0.12, "alignment": "straddling (type I), with the lower conduction edge in BaHI and the higher valence edge in BaHI"}, "standard_errors": {}, "definitions": {"valence_offset_eV": "The film's valence edge less the substrate's.", "conduction_offset_eV": "The film's conduction edge less the substrate's.", "work_of_separation_J_per_m2": "The energy to part the interface into two relaxed slabs, with the film still strained.", "shortest_distance_across_A": "The shortest distance between an atom of the substrate and one of the film.", "interface_dipole_eV": "How far joining raises the film's levels against the substrate's, from where a common vacuum level puts them."}, "search": ["the learned potential PET-MAD, with D3's dispersion, relaxed 32 placings, and has a work of separation of 0.30 J/m² for this one", "MgCO₃ ends, before relaxing and in one cell of its face, in O₂, Mg₂C₂O₂ at 0.8 Å, O₂ at 1.5 Å, O₂ at 2.7 Å", "BaHI ends, before relaxing and in one cell of its face, in I, Ba at 1.3 Å, H₂ at 2.6 Å"], "other_endings": [], "bonding": "shortest distance across 3.14 Å (I–O, the film's atom first); contacts within 1.17 times their covalent radii and 0.7 Å of both atoms' shortest: I–Mg 1.5 per nm² at 3.21 Å", "structure": {"cell_A": [[4.619, 0.0, 0.0], [0.0, 14.522, 0.0], [0.0, 0.0, 53.76]], "symbols": "O O Mg Mg C C O O O O O O Mg Mg C C O O O O O O Mg Mg C C O O O O O O Mg Mg C C O O O O O O Mg Mg C C O O O O O O Mg Mg C C O O O O O O Mg Mg C C O O O O O O Mg Mg C C O O O O O O Mg Mg C C O O O O O O Mg Mg C C O O O O O O Mg Mg C C O O O O O O Mg Mg C C O O O O O O Mg Mg C C O O O O O O Mg Mg C C O O O O I Ba H H Ba I I Ba H H Ba I I Ba H H Ba I I Ba H H Ba I I Ba H H Ba I I Ba H H Ba I I Ba H H Ba I I Ba H H Ba I I Ba H H Ba I", "substrate_atoms": 140, "positions_from_the_learned_potential_A": [[1.59, 5.14, 6.51], [3.02, 1.51, 6.51], [4.58, 0.52, 7.35], [0.04, 4.15, 7.35], [2.34, 2.32, 7.18], [2.27, 5.95, 7.18], [1.04, 2.32, 7.13], [3.57, 5.95, 7.13], [2.93, 3.18, 7.97], [1.68, 6.81, 7.97], [3.96, 0.83, 9.26], [0.65, 4.46, 9.26], [2.32, 3.46, 9.96], [2.29, 7.09, 9.96], [0.0, 5.28, 10.0], [4.62, 1.65, 10.0], [3.34, 5.28, 9.96], [1.28, 1.65, 9.97], [0.64, 6.1, 10.75], [3.98, 2.47, 10.75], [1.67, 3.76, 11.95], [2.95, 0.13, 11.95], [4.62, 6.4, 12.71], [4.62, 2.77, 12.71], [2.31, 0.95, 12.71], [2.31, 4.58, 12.71], [1.02, 0.95, 12.71], [3.6, 4.58, 12.71], [2.95, 1.77, 13.47], [1.67, 5.4, 13.47], [3.97, 6.7, 14.67], [0.64, 3.07, 14.67], [2.31, 2.08, 15.42], [2.31, 5.71, 15.42], [4.62, 3.89, 15.42], [4.62, 0.26, 15.42], [3.33, 3.89, 15.42], [1.29, 0.26, 15.42], [0.64, 4.71, 16.18], [3.97, 1.08, 16.18], [1.67, 2.38, 17.38], [2.95, 6.01, 17.38], [4.62, 5.01, 18.14], [4.62, 1.38, 18.14], [2.31, 6.83, 18.14], [2.31, 3.2, 18.14], [1.02, 6.83, 18.14], [3.6, 3.2, 18.14], [2.95, 0.39, 18.9], [1.67, 4.02, 18.9], [3.98, 5.29, 20.12], [0.64, 1.71, 20.14], [2.31, 0.71, 20.88], [2.32, 4.32, 20.9], [0.01, 2.51, 20.91], [4.61, 6.12, 20.87], [3.35, 2.51, 20.94], [1.28, 6.12, 20.91], [0.66, 3.33, 21.66], [3.95, 6.94, 21.6], [1.69, 0.98, 22.92], [2.96, 4.63, 23.0], [0.07, 3.62, 23.59], [4.58, 14.5, 23.51], [2.35, 5.5, 23.74], [2.29, 1.79, 23.73], [1.06, 5.5, 23.75], [3.59, 1.8, 23.79], [3.0, 6.35, 24.43], [1.62, 2.57, 24.48], [1.59, 12.4, 6.51], [3.02, 8.77, 6.51], [4.58, 7.78, 7.35], [0.04, 11.41, 7.35], [2.34, 9.58, 7.18], [2.27, 13.21, 7.18], [1.04, 9.58, 7.13], [3.57, 13.21, 7.13], [2.93, 10.44, 7.97], [1.68, 14.07, 7.97], [3.96, 8.09, 9.26], [0.65, 11.72, 9.26], [2.32, 10.72, 9.96], [2.29, 14.35, 9.96], [0.0, 12.54, 10.0], [4.62, 8.91, 10.0], [3.34, 12.54, 9.96], [1.28, 8.91, 9.97], [0.64, 13.36, 10.75], [3.98, 9.73, 10.75], [1.67, 11.02, 11.95], [2.95, 7.39, 11.95], [4.62, 13.66, 12.71], [4.62, 10.03, 12.71], [2.31, 8.21, 12.71], [2.31, 11.84, 12.71], [1.02, 8.21, 12.71], [3.6, 11.84, 12.71], [2.95, 9.03, 13.47], [1.67, 12.66, 13.47], [3.97, 13.96, 14.67], [0.64, 10.33, 14.67], [2.31, 9.34, 15.42], [2.31, 12.97, 15.42], [4.62, 11.15, 15.42], [4.62, 7.52, 15.42], [3.33, 11.15, 15.42], [1.29, 7.52, 15.42], [0.64, 11.97, 16.18], [3.97, 8.34, 16.18], [1.67, 9.64, 17.38], [2.95, 13.27, 17.38], [4.62, 12.28, 18.14], [4.62, 8.64, 18.14], [2.31, 14.09, 18.14], [2.31, 10.46, 18.14], [1.02, 14.09, 18.14], [3.6, 10.46, 18.14], [2.95, 7.65, 18.9], [1.67, 11.28, 18.9], [3.99, 12.59, 20.1], [0.63, 8.91, 20.09], [2.3, 7.95, 20.85], [2.32, 11.6, 20.83], [0.0, 9.75, 20.82], [0.0, 13.41, 20.85], [3.34, 9.75, 20.86], [1.28, 13.41, 20.88], [0.66, 10.59, 21.54], [3.97, 14.23, 21.6], [1.67, 8.25, 22.87], [2.92, 11.85, 22.8], [0.03, 10.89, 23.4], [4.58, 7.28, 23.48], [2.32, 12.69, 23.59], [2.29, 9.13, 23.61], [1.02, 12.68, 23.64], [3.59, 9.11, 23.64], [2.98, 13.49, 24.3], [1.64, 9.98, 24.27], [2.31, 11.64, 47.25], [4.62, 9.22, 45.85], [4.62, 11.63, 44.56], [2.3, 9.21, 44.56], [2.31, 11.64, 43.23], [0.0, 9.22, 41.97], [2.31, 11.64, 39.53], [0.0, 9.22, 38.24], [0.0, 11.64, 36.91], [2.31, 9.22, 36.91], [2.31, 11.64, 35.58], [0.0, 9.22, 34.28], [2.31, 11.64, 31.84], [4.61, 9.21, 30.5], [0.0, 11.65, 29.21], [2.29, 9.22, 29.25], [2.32, 11.65, 27.87], [4.56, 9.18, 26.83], [2.31, 6.79, 47.25], [4.62, 4.38, 45.85], [4.62, 6.79, 44.56], [2.3, 4.37, 44.56], [2.31, 6.8, 43.23], [0.0, 4.38, 41.97], [2.31, 6.8, 39.53], [0.0, 4.38, 38.24], [0.0, 6.8, 36.91], [2.31, 4.38, 36.91], [2.31, 6.8, 35.58], [0.0, 4.38, 34.28], [2.31, 6.8, 31.84], [4.61, 4.37, 30.52], [4.6, 6.75, 29.21], [2.29, 4.38, 29.23], [2.29, 6.77, 27.84], [4.56, 4.36, 26.72], [2.31, 1.95, 47.25], [4.62, 14.06, 45.85], [4.62, 1.95, 44.56], [2.3, 14.05, 44.56], [2.31, 1.96, 43.23], [0.0, 14.06, 41.97], [2.31, 1.95, 39.53], [0.0, 14.06, 38.24], [0.0, 1.95, 36.91], [2.31, 14.06, 36.91], [2.31, 1.95, 35.58], [0.0, 14.06, 34.28], [2.31, 1.95, 31.84], [0.02, 14.08, 30.51], [0.0, 1.98, 29.23], [2.35, 14.04, 29.25], [2.31, 1.99, 27.84], [0.11, 14.12, 26.78]], "relaxed_positions_A": [[1.59, 5.14, 6.51], [3.02, 1.51, 6.51], [4.58, 0.52, 7.35], [0.04, 4.15, 7.35], [2.34, 2.32, 7.18], [2.27, 5.95, 7.18], [1.04, 2.32, 7.13], [3.57, 5.95, 7.13], [2.93, 3.18, 7.97], [1.68, 6.81, 7.97], [3.96, 0.83, 9.26], [0.65, 4.46, 9.26], [2.32, 3.46, 9.96], [2.29, 7.09, 9.96], [0.0, 5.28, 10.0], [4.62, 1.65, 10.0], [3.34, 5.28, 9.96], [1.28, 1.65, 9.97], [0.64, 6.1, 10.75], [3.98, 2.47, 10.75], [1.67, 3.76, 11.95], [2.95, 0.13, 11.95], [4.62, 6.4, 12.71], [4.62, 2.77, 12.71], [2.31, 0.95, 12.71], [2.31, 4.58, 12.71], [1.02, 0.95, 12.71], [3.6, 4.58, 12.71], [2.95, 1.77, 13.47], [1.67, 5.4, 13.47], [3.97, 6.7, 14.67], [0.64, 3.07, 14.67], [2.31, 2.08, 15.42], [2.31, 5.71, 15.42], [4.62, 3.89, 15.42], [4.62, 0.26, 15.42], [3.33, 3.89, 15.42], [1.29, 0.26, 15.42], [0.64, 4.71, 16.18], [3.97, 1.08, 16.18], [1.67, 2.38, 17.38], [2.95, 6.01, 17.38], [4.62, 5.01, 18.14], [4.62, 1.38, 18.14], [2.31, 6.83, 18.14], [2.31, 3.2, 18.14], [1.02, 6.83, 18.14], [3.6, 3.2, 18.14], [2.95, 0.39, 18.9], [1.67, 4.02, 18.9], [3.98, 5.3, 20.11], [0.64, 1.71, 20.13], [2.31, 0.71, 20.9], [2.32, 4.32, 20.92], [0.01, 2.51, 20.9], [4.62, 6.12, 20.86], [3.34, 2.51, 20.92], [1.28, 6.12, 20.89], [0.65, 3.33, 21.66], [3.96, 6.95, 21.59], [1.68, 0.98, 22.89], [2.96, 4.64, 22.95], [0.04, 3.63, 23.62], [4.59, 14.5, 23.55], [2.34, 5.51, 23.7], [2.29, 1.8, 23.7], [1.04, 5.5, 23.71], [3.59, 1.8, 23.73], [2.99, 6.36, 24.38], [1.62, 2.6, 24.43], [1.59, 12.4, 6.51], [3.02, 8.77, 6.51], [4.58, 7.78, 7.35], [0.04, 11.41, 7.35], [2.34, 9.58, 7.18], [2.27, 13.21, 7.18], [1.04, 9.58, 7.13], [3.57, 13.21, 7.13], [2.93, 10.44, 7.97], [1.68, 14.07, 7.97], [3.96, 8.09, 9.26], [0.65, 11.72, 9.26], [2.32, 10.72, 9.96], [2.29, 14.35, 9.96], [0.0, 12.54, 10.0], [4.62, 8.91, 10.0], [3.34, 12.54, 9.96], [1.28, 8.91, 9.97], [0.64, 13.36, 10.75], [3.98, 9.73, 10.75], [1.67, 11.02, 11.95], [2.95, 7.39, 11.95], [4.62, 13.66, 12.71], [4.62, 10.03, 12.71], [2.31, 8.21, 12.71], [2.31, 11.84, 12.71], [1.02, 8.21, 12.71], [3.6, 11.84, 12.71], [2.95, 9.03, 13.47], [1.67, 12.66, 13.47], [3.97, 13.96, 14.67], [0.64, 10.33, 14.67], [2.31, 9.34, 15.42], [2.31, 12.97, 15.42], [4.62, 11.15, 15.42], [4.62, 7.52, 15.42], [3.33, 11.15, 15.42], [1.29, 7.52, 15.42], [0.64, 11.97, 16.18], [3.97, 8.34, 16.18], [1.67, 9.64, 17.38], [2.95, 13.27, 17.38], [4.62, 12.28, 18.14], [4.62, 8.64, 18.14], [2.31, 14.09, 18.14], [2.31, 10.46, 18.14], [1.02, 14.09, 18.14], [3.6, 10.46, 18.14], [2.95, 7.65, 18.9], [1.67, 11.28, 18.9], [3.98, 12.6, 20.09], [0.64, 8.92, 20.08], [2.3, 7.95, 20.87], [2.32, 11.6, 20.84], [-0.0, 9.75, 20.81], [0.01, 13.42, 20.84], [3.34, 9.76, 20.84], [1.29, 13.41, 20.86], [0.65, 10.59, 21.53], [3.98, 14.23, 21.6], [1.67, 8.25, 22.85], [2.93, 11.85, 22.79], [0.02, 10.88, 23.42], [4.58, 7.28, 23.49], [2.32, 12.7, 23.58], [2.28, 9.13, 23.58], [1.02, 12.68, 23.61], [3.58, 9.1, 23.6], [2.98, 13.5, 24.28], [1.65, 9.99, 24.25], [2.31, 11.64, 47.38], [4.62, 9.23, 45.98], [4.62, 11.64, 44.68], [2.3, 9.22, 44.68], [2.31, 11.65, 43.36], [0.0, 9.22, 42.1], [2.31, 11.65, 39.66], [0.0, 9.22, 38.36], [0.0, 11.65, 37.03], [2.31, 9.22, 37.03], [2.31, 11.65, 35.7], [0.0, 9.22, 34.41], [2.31, 11.65, 31.97], [4.61, 9.21, 30.68], [0.01, 11.67, 29.36], [2.29, 9.22, 29.39], [2.32, 11.65, 28.08], [4.56, 9.18, 26.87], [2.31, 6.8, 47.38], [4.62, 4.38, 45.98], [4.62, 6.8, 44.68], [2.3, 4.38, 44.68], [2.31, 6.81, 43.36], [0.0, 4.38, 42.1], [2.31, 6.8, 39.66], [0.0, 4.38, 38.36], [0.0, 6.8, 37.03], [2.31, 4.38, 37.03], [2.31, 6.8, 35.7], [0.0, 4.38, 34.41], [2.31, 6.8, 31.97], [4.61, 4.38, 30.7], [4.6, 6.76, 29.36], [2.29, 4.39, 29.36], [2.29, 6.77, 28.04], [4.56, 4.36, 26.74], [2.31, 1.96, 47.38], [4.62, 14.07, 45.98], [4.62, 1.96, 44.68], [2.3, 14.06, 44.68], [2.31, 1.97, 43.36], [0.0, 14.07, 42.1], [2.31, 1.96, 39.66], [0.0, 14.07, 38.36], [0.0, 1.96, 37.03], [2.31, 14.07, 37.03], [2.31, 1.96, 35.7], [0.0, 14.07, 34.41], [2.31, 1.96, 31.97], [0.02, 14.08, 30.69], [0.01, 1.99, 29.37], [2.35, 14.07, 29.38], [2.32, 1.99, 28.03], [0.13, 14.13, 26.8]], "largest_force_eV_per_A": 0.235}, "run_times": ["structure search with the learned potential PET-MAD and D3 (194 atoms): 905 s on 16 vCPUs (AMD EPYC).", "r²SCAN+rVV10 potentials and edges of a bulk crystal in our DFT code, 2 runs (6 to 10 atoms): 5 s each on 16 vCPUs (AMD EPYC, Intel Xeon).", "HSE06 band edges of a bulk crystal in our DFT code, 2 runs (6 to 10 atoms): 7 to 8 s each on 16 vCPUs (AMD EPYC).", "r²SCAN+rVV10 relaxation of a slab in our DFT code, 3 runs (54 to 194 atoms): 65 to 1,746 s each on 16 vCPUs (AMD EPYC, Intel Xeon).", "r²SCAN+rVV10 single point of a slab in our DFT code, 3 runs (54 to 194 atoms): 44 to 243 s each on 16 vCPUs (AMD EPYC, Intel Xeon)."]}